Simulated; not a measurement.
{"property": "segregation of a dopant, solute or vacancy to a planar fault", "host": "SiC", "host_structure": "zinc-blende", "fault": "intrinsic stacking fault on (1 1 1)", "guest": "Tl on a site of Si, at a charge of −1", "series": ["Guests on sites of Si at the intrinsic stacking fault on (1 1 1) in zinc-blende SiC"], "definition": "A segregation energy is that of the cell with the guest at a site, less that with it at the reference, 12.9 Å from the fault's middle. A negative one means that the fault binds the guest. The cell has a uniform background of opposite charge, and no free carriers. The record is for this charge alone, which needn't be the stable one. The fault is polar: in r²SCAN an electron's potential energy steps by +0.244 eV across it, as the height rises towards the cation face. So a negative guest lies 0.244 eV higher anywhere above the fault, until free carriers screen the step. Its energies are shifted to count from the crystal on the other side, with the repeated cell's own field taken out. Every method takes r²SCAN's step, so they agree more than they otherwise would. ", "method": "r²SCAN in VASP 6.6.1, with plane waves and PAW, in a fixed periodic cell of 264 sites, in which the faults lie 28 Å apart and the guest 10.7 Å from its images. The learned potential PET-MAD, which knows no charge, relaxed 24 starts, with the guest or its neighbours pushed off each site. r²SCAN relaxed every atom, from each ideal site, shaken and without symmetry. It took the PAW files C, Si and Tl_d, and our own optimiser moved the atoms. Any Bader charges are critic2's, on VASP's grid, and any moments are within the PAW spheres. The plane waves had a cutoff of 500 eV, with Gaussian smearing of 0.01 eV, and energies are taken to zero width. The k-mesh was 2×2×1, shifted off Γ. Each final structure was run with and without spin, unless it had closed shells and a gap of over 0.4 eV, and the lower state kept. HSE06 and PBEsol repeated the main sites as single points on r²SCAN's structures, at 500 and 500 eV. The structures were scaled by 1.001 for PBEsol, which brings the pure host to that functional's own volume. HSE06 began from r²SCAN's spin, at the one k-point (¼, ¼, ¼) and with a coarser grid for the orbitals, and its energies add r²SCAN's change from those to its own mesh and grid. There is no spin–orbit coupling, and no vibration or temperature. Neighbours are listed out to 2.30 Å, or to 1.22 times the nearest one's distance if that is more. The clean fault's and the perfect crystal's values are from smaller cells, with their own meshes and cutoffs. VASP's warning BRMIX is harmless where it comes from starting a charged cell with neutral atoms' densities.", "known_errors": "No segregation energy has been checked against a measurement. Wider or longer cells moved ten guests' energies by 0.003 eV (3%) on average, and at most by 0.019. A search with about three times the starts, and harder shakes, changed one of 32 cases drawn at random by over 0.01 eV: an interstitial H, by 0.08. None of those guests had a lone pair. Any checks and tests that are quoted were made in another program, our DFT code, on like cells. On 33 cases in semiconductors, the two programs' segregation energies differed on average by 0.005 eV (2%) in r²SCAN and 0.004 (2%) in HSE06, and at most by 0.04 of 1.5 eV.", "segregation_energy_on_the_site_nearest_the_fault's_middle_eV": {"r2SCAN": 0.098, "HSE06": 0.104, "PBEsol": 0.12}, "agreement": "The methods agree on the sign. They span 0.022, or 20% of their mean size.", "lowest_site_near_the_fault": {"height_ang": -2.21, "segregation_energy_eV": {"r2SCAN": -0.032, "HSE06": -0.034, "PBEsol": -0.022}}, "sites": [{"height_ang": 0.32, "segregation_energy_eV": {"r2SCAN": 0.098, "HSE06": 0.104, "PBEsol": 0.12}, "r2SCAN": {"without_the_guest": {"stacking": "hexagonal", "neighbours_ang": "3 C at 1.886, 1 C at 1.891"}, "neighbours_ang": "1 C at 2.158, 3 C at 2.177", "move_off_the_site_ang": 0.04, "bader_charge_e": 0.8, "gap_on_a_mesh_that_misses_the_band_edges_eV": 1.58}}, {"height_ang": -2.21, "segregation_energy_eV": {"r2SCAN": -0.032, "HSE06": -0.034, "PBEsol": -0.022}, "r2SCAN": {"without_the_guest": {"stacking": "hexagonal", "neighbours_ang": "4 C at 1.888"}, "neighbours_ang": "3 C at 2.164, 1 C at 2.173", "move_off_the_site_ang": 0.0, "bader_charge_e": 0.8, "gap_on_a_mesh_that_misses_the_band_edges_eV": 1.66}}, {"height_ang": 2.83, "segregation_energy_eV": {"r2SCAN": 0.264}, "r2SCAN": {"without_the_guest": {"stacking": "cubic", "neighbours_ang": "4 C at 1.885"}, "neighbours_ang": "1 C at 2.157, 3 C at 2.175", "move_off_the_site_ang": 0.04, "bader_charge_e": 0.8, "gap_on_a_mesh_that_misses_the_band_edges_eV": 1.5}}, {"height_ang": -4.73, "segregation_energy_eV": {"r2SCAN": -0.006}, "r2SCAN": {"without_the_guest": {"stacking": "cubic", "neighbours_ang": "4 C at 1.885"}, "neighbours_ang": "3 C at 2.162, 1 C at 2.172", "move_off_the_site_ang": 0.0, "bader_charge_e": 0.8, "gap_on_a_mesh_that_misses_the_band_edges_eV": 1.71}}, {"height_ang": -12.27, "segregation_energy_eV": {"r2SCAN": -0.001}, "r2SCAN": {"without_the_guest": {"stacking": "cubic", "neighbours_ang": "4 C at 1.885"}, "neighbours_ang": "3 C at 2.163, 1 C at 2.171", "move_off_the_site_ang": 0.0, "bader_charge_e": 0.8, "gap_on_a_mesh_that_misses_the_band_edges_eV": 1.79}}, {"height_ang": 12.89, "role": "the reference", "stands_at_eV": 0.244, "r2SCAN": {"without_the_guest": {"stacking": "cubic", "neighbours_ang": "4 C at 1.885"}, "neighbours_ang": "3 C at 2.163, 1 C at 2.171", "move_off_the_site_ang": 0.0, "bader_charge_e": 0.8, "gap_on_a_mesh_that_misses_the_band_edges_eV": 1.71}}], "clean_fault_r2SCAN": {"energy_mJ_per_m2": 17.3, "expansion_along_the_normal_ang": 0.017, "volume_for_each_site_ang3": 10.32}, "perfect_crystal_r2SCAN": {"space_group": "F-43m (216)", "unstrained_cell_to_which_the_indices_refer": {"a_ang": 4.354, "b_ang": 4.354, "c_ang": 4.354, "alpha": 90.0, "beta": 90.0, "gamma": 90.0}, "bulk_modulus_at_fixed_shape_and_sites_GPa": 228, "unstrained_gap_on_its_own_denser_mesh_eV": 1.73}, "structures_r2SCAN": {"about": "The atoms are those nearest the guest, in Å from it, with z along the fault's normal.", "cell_ang": [[9.236, -5.333, 0.0], [0.0, 10.665, 0.0], [0.0, 0.0, 27.668]], "at_a_height_of_0.32_ang": ["Tl 0.000 0.000 0.000", "C 0.000 0.000 2.158", "C -1.764 -1.019 -0.769", "C 0.000 2.036 -0.769", "C 1.764 -1.018 -0.769", "Si -1.550 -0.896 2.538", "Si 0.000 1.790 2.539", "Si 1.551 -0.895 2.539", "Si 1.537 2.710 -0.054", "Si 3.116 -0.024 -0.054", "Si 1.578 -2.687 -0.054", "Si -3.116 -0.024 -0.054", "Si -1.537 2.710 -0.054", "Si -1.578 -2.687 -0.054", "Si 1.573 -0.908 -2.585", "Si -1.573 -0.908 -2.586", "Si 0.000 1.816 -2.586", "C 0.000 0.000 -3.183"], "at_the_reference": ["Tl 0.000 0.000 0.000", "C 1.764 1.019 -0.729", "C 0.000 -2.037 -0.729", "C -1.764 1.019 -0.729", "C 0.000 0.001 2.171", "Si 1.576 2.691 -0.019", "Si 3.118 0.020 -0.019", "Si -1.542 -2.710 -0.019", "Si 1.542 -2.710 -0.019", "Si -3.118 0.020 -0.019", "Si -1.577 2.691 -0.019", "Si -1.547 -0.893 2.559", "Si 1.546 -0.893 2.559", "Si -0.001 1.787 2.559", "Si 1.575 0.910 -2.544", "Si 0.000 -1.819 -2.545", "Si -1.575 0.910 -2.544"]}, "run_times": ["r²SCAN relaxation of the perfect crystal, in VASP (2 atoms): 102 s on 16 vCPUs (AMD EPYC).", "r²SCAN relaxation of a fault, with single points of it and of the perfect crystal, in VASP, 2 runs (22 to 40 atoms): 481 to 1,114 s each on 32 vCPUs (AMD EPYC).", "a search of a guest's sites and forms on the learned potential PET-MAD (264 atoms): 144 s on 16 vCPUs (Intel Xeon).", "r²SCAN runs of the wide cell without a guest, in VASP, 2 runs (264 atoms): 970 to 3,918 s each on 32 vCPUs (AMD EPYC, Intel Xeon).", "r²SCAN relaxation and single point of a guest at one site, in VASP, 6 runs (264 atoms): 3,751 to 5,673 s each on 32 vCPUs (AMD EPYC).", "HSE06 single points on r²SCAN's structures, in VASP, 3 runs (264 atoms): 2,128 to 2,490 s each on 32 vCPUs (AMD EPYC).", "PBEsol search for the perfect crystal's volume, in VASP (2 atoms): 15 s on 16 vCPUs (AMD EPYC).", "PBEsol single points on r²SCAN's structures, in VASP, 3 runs (264 atoms): 357 to 422 s each on 32 vCPUs (AMD EPYC, Intel Xeon)."]}